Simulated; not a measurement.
{"title": "Diffusion of La through Ta₄N₅, as an interstitial", "series": ["Guests in Ta₄N₅, between the sites", "La in conducting nitrides, between the sites"], "method": "Plane-wave PAW DFT in our DFT code, in a neutral periodic cell of the ideal crystal, of fixed size, at 0 K, with no zero-point energy or spin–orbit coupling. The learned potentials PET-MAD-S 1.6 and PET-OMat-S 1.0 proposed starting structures, and give none of the values. r²SCAN relaxed them with quicker settings: a 2×2×2 k-mesh, a smearing of 0.2 eV, coarser grids, larger cores for a host's late metals, and plane waves that fade out around 390 eV. r²SCAN's energies are single points at those structures, on a 5×5×5 mesh (interpolated from a coarser one) with that cutoff at 510 eV and a search for lower electronic and magnetic states, and are extrapolated from a smearing of 0.1 eV to none. PBEsol, RPBE and optB86b-vdW gave single points on the coarse mesh, with spin only where r²SCAN has moments and with those structures stretched to each one's own lattice, and take r²SCAN's correction for the mesh. Tantalum has 13 valence electrons.", "search": "As the barrier was high, each potential first led a narrow search of its own. Since a low form had been set aside, a wider search let a displaced atom go about 6.2 Å from the guest, in place of 4.7. That one isn't kept. In the one that is, the potential found 44 forms and tried 166 paths between them. Over all the searches, r²SCAN made 71 relaxations, screened the saddles that could matter by single points, and made 42 climbing-image elastic bands, from bent starts. No saddle's vibrations were calculated. The search lets the guest push out a host atom that stays near, but adds no other defect to the ideal crystal. This is diffusion through the perfect lattice, while in a real film grain boundaries are often much faster.", "definitions": "The migration barrier is the highest saddle of the lowest path found on which the guest can travel without end, over the defect's lowest form. The highest saddle over the guest's own element is the solution energy plus the barrier. The guest comes from double hexagonal close-packed La. A relaxation volume is by how much the defect would swell the crystal at a fixed shape (which the bulk modulus also assumes), and directions are on the conventional cell's three axes.", "known_errors": "Interstitials' barriers in compounds haven't been checked against measurements. In tests, a final mesh 1.6 times as dense moved 9 barriers by 0.01 eV on average (0.4% of their size, and 0.03 eV at most), and 21 vacancies' formation energies by 0.03 eV on average (1.4% of their size, and 0.13 eV at most). Cells of twice the size moved 14 barriers by 0.09 eV on average (3.0% of their size, and 0.39 eV at most), and 12 vacancies' formation energies by 0.07 eV on average (2.3% of their size, and 0.29 eV at most). VASP in our DFT code's place moved 7 barriers by 0.01 eV on average (0.3% of their size, and 0.02 eV at most), and 4 vacancies' formation energies by 0.01 eV on average (0.3% of their size, and 0.02 eV at most). The search can miss a lower path or form. Of 53 routes that a test searched again, twice as hard and with other potentials, 4 ended with a saddle or a resting form over 0.1 eV lower, and 2 with one that much higher, by up to 23% of the barrier. ", "host": {"name": "Ta₄N₅", "structure": "rock salt with ordered vacancies on a fifth of the metal sites", "space_group": "I4/m (87)", "r²SCAN lattice constants, Å": [6.864, 6.864, 4.267], "r²SCAN bulk modulus, GPa": 311, "supercell": "135 sites, at least 12.6 Å from their images", "formation energy, eV per atom": {"r²SCAN": -1.26, "PBEsol": -1.26, "RPBE": -0.89, "optB86b-vdW": -1.26}, "r²SCAN mean Bader charges, e": {"Ta": 2.19, "N": -1.75}, "r²SCAN chemical potentials, in eV from the pure elements'": {"Ta-rich": {"Ta": 0.0, "N": -2.27}, "N-rich (where Ta vacancies cost nothing)": {"Ta": -1.96, "N": -0.7}}}, "values": {"migration barrier, eV": {"r²SCAN": 5.14, "PBEsol": 5.37, "RPBE": 4.98, "optB86b-vdW": 5.19}, "solution energy, eV": {"r²SCAN": 2.59, "PBEsol": 2.52, "RPBE": 2.63, "optB86b-vdW": 2.38}, "highest saddle over the guest's own element, eV": {"r²SCAN": 7.73, "PBEsol": 7.89, "RPBE": 7.61, "optB86b-vdW": 7.57}, "directions": "That barrier is for travel along [0 0 1] or any equivalent.", "migration barrier in all three dimensions (an upper bound), eV": {"r²SCAN": 5.38, "PBEsol": 5.37, "RPBE": 5.02, "optB86b-vdW": 5.19}, "agreement": "r²SCAN, PBEsol, RPBE and optB86b-vdW put the migration barrier from 4.98 to 5.37 eV, a spread of 8% of r²SCAN's value."}, "rates": {"about": "Each is log₁₀ of a rate in s⁻¹, as ν exp(−E/kT) with that functional's energy. ν is 3.8 THz, the frequency in a sine-shaped well of the limiting hop's r²SCAN height, length and mass. That leaves out the entropy and the number of equivalent hops, which can add two or more decades, and an error of 0.1 eV is 0.75 decades at 400 °C.", "one interstitial's passages over the highest saddle": {"100 °C": {"r²SCAN": -56.8, "PBEsol": -60.0, "RPBE": -54.6, "optB86b-vdW": -57.5}, "400 °C": {"r²SCAN": -25.9, "PBEsol": -27.6, "RPBE": -24.7, "optB86b-vdW": -26.3}, "800 °C": {"r²SCAN": -11.6, "PBEsol": -12.6, "RPBE": -10.8, "optB86b-vdW": -11.8}}}, "the lowest form, in r²SCAN": {"form": "The guest is on a site of Ta, 0.11 Å from its centre. An atom of Ta (4.4 Å from the guest) lies off the sites, 2.05 Å from an atom of N.", "guest's nearest atoms' distances, Å": {"N": [2.33, 2.33, 2.34, 2.35, 2.35, 2.39]}, "guest's Bader charge, e": 1.64, "guest's Bader volume, Å³": 15.5, "guest's moment, μB": 0.0, "relaxation volume, Å³": 23.4, "atoms around the guest (x y z from it, Å)": "N 0.06 -0.18 2.32; N 0.07 -0.16 -2.33; N 0.72 2.22 -0.02; N -2.17 0.88 -0.03; N -0.62 -2.27 0.00; N 2.26 -0.79 -0.03; Ta 2.62 1.54 -0.03; Ta -2.08 0.56 2.18; Ta -2.02 0.57 -2.24; Ta -1.22 2.87 -0.03; Ta -0.75 -2.17 -2.24; Ta -0.73 -2.18 2.24; Ta 2.27 -0.65 2.18; Ta 2.25 -0.64 -2.24; Ta 1.39 -3.02 -0.05"}, "the highest saddle, in r²SCAN": {"on a hop in which": "an atom of Ta moves 3.07 Å", "guest's nearest atoms' distances, Å": {"N": [2.24, 2.29, 2.29, 2.38, 2.41, 2.55]}, "guest's Bader charge, e": 1.75, "guest's Bader volume, Å³": 16.0, "guest's moment, μB": 0.0, "relaxation volume, Å³": 31.9, "atoms around the guest (x y z from it, Å)": "N 0.37 2.17 -0.40; N -0.21 -0.57 2.21; N 1.81 -1.38 -0.26; N -2.30 0.60 -0.19; N -0.10 -0.33 -2.39; N -0.84 -2.40 -0.17; Ta -2.33 0.17 2.02; Ta 1.91 -1.16 2.14; Ta 0.64 1.78 -2.48; Ta -1.61 2.70 -0.11; Ta -0.88 -2.52 1.87; Ta -2.27 0.22 -2.36; Ta 2.05 -1.04 -2.42; N 2.77 0.91 1.77; Ta -0.87 -2.44 -2.22; N -1.53 2.36 1.94; Ta 3.43 -0.45 0.16"}, "path": {"about": "Energies here are r²SCAN's with the quicker settings, over form A, which is the lowest with the final ones. These hops can be repeated without end, and each round advances the guest by 4.27 Å along [0 0 1] on average.", "forms": {"A": {"energy, eV": 0.0, "form": "The guest is on a site of Ta, 0.11 Å from its centre. An atom of Ta (4.4 Å from the guest) lies off the sites, 2.05 Å from an atom of N."}, "B": {"energy, eV": 0.32, "form": "The guest lies off the sites, 2.13 Å from the nearest."}, "C": {"energy, eV": 1.16, "form": "The guest lies off the sites, 1.99 Å from the nearest. Empty or shared site: Ta (2.8 Å from the guest). An atom of Ta (4.1 Å from the guest) lies off the sites, 1.96 Å from an atom of N."}, "D": {"energy, eV": 0.54, "form": "The guest is on a site of Ta, 0.13 Å from its centre. An atom of Ta (3.2 Å from the guest) lies off the sites, 2.18 Å from an atom of N."}, "E": {"energy, eV": 0.06, "form": "The guest is on a site of Ta, 0.43 Å from its centre. Empty or shared site: Ta (2.6 Å from the guest). An atom of Ta (3.1 Å from the guest) lies off the sites, 2.11 Å from an atom of N. An atom of Ta (4.2 Å from the guest) lies off the sites, 2.01 Å from an atom of N."}}, "hops": [{"from": "B", "to": "C", "in which": "an atom of Ta moves 2.81 Å", "top, eV": 4.89}, {"from": "C", "to": "D", "in which": "the guest moves 2.81 Å", "top, eV": 3.32}, {"from": "D", "to": "E", "in which": "an atom of Ta moves 3.07 Å", "top, eV": 5.12}, {"from": "E", "to": "A", "in which": "an atom of Ta moves 2.98 Å", "top, eV": 4.94}, {"from": "A", "to": "E", "in which": "an atom of Ta moves 2.98 Å", "top, eV": 4.94}, {"from": "E", "to": "D", "in which": "an atom of Ta moves 3.07 Å", "top, eV": 5.12}, {"from": "D", "to": "C", "in which": "the guest moves 2.81 Å", "top, eV": 3.32}, {"from": "C", "to": "B", "in which": "an atom of Ta moves 2.81 Å", "top, eV": 4.89}]}, "run_times": ["r²SCAN relaxation of the perfect supercell, in our DFT code (135 atoms): 188 s on 16 vCPUs (AMD EPYC).", "r²SCAN single points at the full cutoff, on the fine mesh with a search for lower electronic states, and on the coarse mesh, in our DFT code (135 atoms): 647 s on 16 vCPUs (AMD EPYC).", "single points in PBEsol, RPBE, optB86b-vdW, in our DFT code (135 atoms): 196 s on 8 vCPUs (AMD EPYC).", "relaxations of a reference crystal or molecule in each functional, in our DFT code, 8 runs (1 to 9 atoms): 5 to 170 s each on 8 vCPUs (AMD EPYC).", "a search for forms and paths with the learned potential PET-MAD-S 1.6, which only proposes structures, 2 runs (136 atoms): 4,301 to 4,749 s each on 8 vCPUs (AMD EPYC).", "a stretch of the search for the lowest path, which is many r²SCAN relaxations and elastic bands, in our DFT code, 3 runs (136 atoms): 354 to 583 s each on one H100.", "a search for forms and paths with the learned potential PET-OMat-S 1.0, which only proposes structures (136 atoms): 2,587 s on 8 vCPUs (Intel Xeon).", "r²SCAN single points at the full cutoff, on the fine mesh with a search for lower electronic states, and on the coarse mesh, in our DFT code, 6 runs (136 atoms): 51 to 69 s each on one H100.", "single points in PBEsol, RPBE, optB86b-vdW, in our DFT code (136 atoms): 54 s on one H100."]}